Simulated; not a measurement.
{"film": "amorphous In–Mg oxide (In:Mg = 5:1)", "defect": "one H in an oxygen vacancy", "series": "Single H atoms in oxygen vacancies in amorphous In–Mg oxide (In:Mg = 5:1), from site to site", "method": "Plane-wave PAW DFT in our DFT code, at the one k-point (¼, ¼, ¼) and at the film's own fixed lattice. r²SCAN found the structures, with the middle of a smooth cutoff at 330 eV in the searches and then at 540 eV. HSE06, DD-PBE0 and HISS are single points at those structures, at 510 eV. DD-PBE0 has 1/ε∞ = 0.254 of exact exchange, by the film's calculated ε∞, and HISS is a double range-separated hybrid. An even number of electrons was relaxed without spin, and then tested for a lower magnetic state in r²SCAN, but in the hybrids only at saddles with a narrow gap. \"HSE06, relaxed\" is no single point, but has each structure converged again in HSE06. At each charge DFT relaxed starting structures about the site, and for a full shell that stayed there a learned potential proposed more. The lowest form at the site was taken, which needn't be the lowest in the cell. Where hops were searched, it then settled, step by step, into any lower minimum that it reaches with its electrons kept, either over less than 0.2 eV or, if that minimum is no hop away, by a way no higher than its lowest hop. Values are for the settled form unless they say otherwise. Only forms with the H on metal were searched, and a hydroxyl beside trapped electrons may lie lower, as one did by 1.1 eV in r²SCAN in a cell of amorphous SnO₂. Further electrons count as the defect's if a metal within 4.2 Å of the H has a good share of them, so their trap may be a new bond beside it. Some starts at −1 moved metals, an O or the H by 1 to 3 Å to make room for one, and how fast such a form arises is unknown. The learned potential followed up only the first round of those starts, and only where that gave a new or lower form. A hop moves an O or H by over 1.5 Å to another site, or changes what an H is bonded to. It keeps any trapped electrons at every minimum and saddle on its way, and in r²SCAN has a barrier back of at least 0.15 eV. Its barrier is r²SCAN's highest saddle over the start, with no zero-point energy or correction for images. Where it has several, those within 0.1 eV of that one were tested too, and some lower ones, as where its prefactor is large. Its rate adds the waiting time over any of them that lengthens the wait by a quarter or more in some method. An untested one may still be the slowest. A rate is along that one way, and counts no time in any minimum but the start. A hop's end may fall further. A single hop may be undone, so these aren't the activation energies of diffusion. Climbing-image nudged elastic bands (NEBs) ran towards the likeliest neighbouring minima. A saddle was sought at each hump, and any that converged was relaxed down both sides, until saddles, or NEBs with no hump, joined the two ends, or a few rounds had run. The lowest hops found are given, with each sort of end in turn. Rates are from harmonic transition-state theory with quantum modes and no thermal expansion, times Skodje and Truhlar's tunnelling factor for a parabolic barrier. A prefactor is one saddle's rate divided by exp(−barrier/kT), so it includes the zero-point energy, which the barrier leaves out. Every method's rate has r²SCAN's prefactor, in which any other mode within 15 cm⁻¹ of zero counts as 15. The modes are the whole cell's, at the lower cutoff. Structures and charges are r²SCAN's. A metal counts as bonded to O and to H within 2.65 and 2.45 Å for In and 2.65 and 2.45 Å for Mg. A bond to O is broken or made if it passes that by 0.15 Å on both sides. Coordinates are in Å from the O, the vacant site, the H or the middle of two H.", "film's_making": "The film is modelled by 6 cubic and periodic cells of 145 atoms, with no surface and no hydrogen of their own. They're fully oxidised (In at +3, Mg at +2), so no cation dopes them, and they have no carriers. A learned potential cooled each from a melt, at 30 K/ps from 1,900 to 700 K, at no pressure. Its cations began mixed at random, and cells so small can't show whether they would separate. 2 more of this film's cells were dropped for beginning to crystallise. r²SCAN relaxed the cells to zero pressure, though a cube keeps a shear stress, mostly of 1 to 2 GPa, and aged them: it put a vacancy (neutral, and +2) or a proton at each O, or a hydride beside each metal atom, relaxed, undid that and relaxed again, and kept forms that were over 0.04 eV lower with no O–O or metal–metal bond. A wider search can still find lower ones. A sputtered or ALD film isn't made so, and its structure may differ.", "known_errors": "A random sample of defects was repeated, across some tens of amorphous oxides of In or Sn with various other cations. At the same structures, 55 r²SCAN barriers differed in VASP by 0.04 eV (root mean square; 5% of their mean). Against the RPA at the same structures, 227 barriers differed by 14% of their mean in r²SCAN, 8% in HSE06, 7% in DD-PBE0 and 18% in HISS (root mean squares). On average r²SCAN's were 7% lower, and HISS's 7% higher. The following tests are of the same methods in amorphous In–Ga–Zn oxides, and not in this film. At 34 sites r²SCAN's search was repeated with twice the effort and another seed. Of their 50 lowest barriers, 37 stayed within 0.05 eV. The rest moved by a median of 24%, and three several-fold, mostly as the defect began in another form. At the full cutoff and with opposite finite differences, 12 hops' r²SCAN prefactors moved by 0.08 of a decade (root mean square; 20%), but the harmonic approximation itself wasn't tested. Converged again in cells eight times as large, in r²SCAN at the lower cutoff, 61 barriers moved by 0.10 eV (root mean square; 12% of their mean), and most where the defect rearranges the film widely. Nine more had saddles whose filled level lay over r²SCAN's conduction edge or within 0.3 eV of it, and at least four of those ionised. Even with their electrons kept at the defect, the nine fell by 25% on average (17% in HSE06 at those structures), and two by over 75%.", "lab_check": "Nothing that this method gives for defects in this film has been checked against measurements. Against six measured amorphous oxides with Sn or Mg, HSE06's gaps were on average 31% too narrow, and HISS's and DD-PBE0's 12 and 15% off (root mean squares). What follows is of the same method in oxides of In, Ga and Zn alone. We found no measured barrier or rate that is known to be this defect's, so these values are unchecked. Models of films' anneals and transistors' drift that were built on like calculations have missed their tests against measurements.", "cell": {"atoms": "In50 Mg10 O85", "side_Å": 12.41, "film's_density_g/cm³": 6.47}, "site": "cell 1, site 107 (In2Mg2), an O that was chosen at random, apart from its cell's others", "charges": [{"charge": "+1", "start": {"vacant_O_site_in_the_perfect_film": {"its_metals_(and_how_many_O_each_has)": "Mg at 2.12 Å (5 O), In at 2.14 Å (5 O), Mg at 2.15 Å (5 O), In at 2.18 Å (6 O)", "Bader_charge_e": -1.43, "electron's_potential_energy_over_the_mean_at_O_eV": 0.38}, "hydrogen_is": "H on metal", "hydrogen": [{"nearest_O_Å": 2.718, "its_metals": "In at 1.87 Å (5 O), In at 1.93 Å (5 O)", "Bader_charge_e": -0.47}]}, "search": "36 relaxations at neighbouring places, 26 NEBs and 38 saddles", "ionising": "It can give electrons to the conduction band, as it becomes a hydroxyl. In r²SCAN the lowest such way found has its top 1.22 eV over the start. That is only an upper bound, and has no rate, since the band lies well over its true edge at this k-point.", "hops": [{"hop": "from H on metal to a hydroxyl", "saddles_on_the_way": 3, "H_moves_Å": [2.1], "film's_change": {"furthest_move": "O by 2.30 Å", "move_over_0.5_Å": "5 O and 4 In", "bonds_broken": "7 In–O and 1 Mg–O", "bonds_made": "5 In–O"}, "saddle": {"its_unstable_mode_moves_most": "H", "hydrogen": [{"nearest_O_Å": 1.663, "its_metals": "In at 1.78 Å (3 O)", "Bader_charge_e": -0.11}], "atoms_within_3.5_Å_of_the_moving_H_xyz": "H 0.00 0.00 0.00; O -0.56 -0.85 -1.31; In -1.22 0.46 1.22; Mg 0.92 -1.61 -2.29; In -2.08 -2.08 -0.57; O -3.00 -0.24 0.26; O -1.02 -2.57 1.22; In 0.98 -2.67 1.05; O -1.99 1.61 -1.70; In 2.45 1.63 -1.09; O 2.02 0.12 -2.46; O 1.88 -2.46 -0.78; O 3.42 0.17 0.16; In -1.66 -0.05 -3.00; O -1.89 2.33 1.80", "imaginary_wavenumber_cm⁻¹": 976}, "end": {"hydrogen_is": "a hydroxyl", "hydrogen": [{"nearest_O_Å": 0.97, "next_O_Å": 2.51, "between_those_O_Å": 2.81, "nearest_O's_metals": "Mg at 1.96 Å (5 O), In at 2.15 Å (6 O), In at 2.27 Å (6 O)", "Bader_charge_e": 0.53}], "trapped_electrons": {"of_the_highest_filled_level": "In with 3 O has 33% (and gains 1.01 e)"}}, "end_over_the_start_eV": {"r²SCAN": -0.06, "HSE06": -0.27, "DD-PBE0": -0.26, "HISS": -0.26, "HSE06, relaxed": -0.28}, "barrier_eV": {"r²SCAN": 1.28, "HSE06": 1.15, "DD-PBE0": 1.16, "HISS": 1.16, "HSE06, relaxed": 1.14}, "barrier's_range_across_methods": {"eV": 0.14, "percent_of_their_mean": 12}, "zero-point_change_eV": 0.02, "rates": {"100 °C": {"prefactor_THz": 2.4, "log10_of_the_rate_per_second": {"r²SCAN": -4.9, "HSE06": -3.1, "DD-PBE0": -3.3, "HISS": -3.3, "HSE06, relaxed": -3.1}, "range_in_decades": 1.9, "H's_rate_over_D's": 2.4}, "250 °C": {"prefactor_THz": 1.8, "log10_of_the_rate_per_second": {"r²SCAN": -0.1, "HSE06": 1.2, "DD-PBE0": 1.1, "HISS": 1.0, "HSE06, relaxed": 1.2}, "range_in_decades": 1.3, "H's_rate_over_D's": 1.8}, "400 °C": {"prefactor_THz": 1.6, "log10_of_the_rate_per_second": {"r²SCAN": 2.6, "HSE06": 3.6, "DD-PBE0": 3.5, "HISS": 3.5, "HSE06, relaxed": 3.7}, "range_in_decades": 1.0, "H's_rate_over_D's": 1.6}}}, {"hop": "from H on metal to a hydroxyl", "saddles_on_the_way": 1, "H_moves_Å": [2.7], "film's_change": {"furthest_move": "In by 0.80 Å", "move_over_0.5_Å": "1 In and 1 O", "bonds_broken": "3 In–O", "bonds_made": "1 Mg–O"}, "saddle": {"its_unstable_mode_moves_most": "H", "hydrogen": [{"nearest_O_Å": 1.453, "its_metals": "In at 1.82 Å (5 O), Mg at 2.38 Å (5 O)", "Bader_charge_e": -0.04}], "atoms_within_3.5_Å_of_the_moving_H_xyz": "H 0.00 0.00 0.00; O 1.10 0.91 0.26; In 0.49 -1.03 -1.42; Mg 0.04 1.30 2.00; In -0.11 2.40 -1.15; O -1.02 2.43 0.75; O -0.19 0.88 -2.65; O 1.85 -2.24 -0.20; In -2.52 -1.58 -0.02; O -1.36 -2.55 1.46; Mg 1.49 -2.33 1.71; O -3.15 0.01 1.16; O 2.67 -0.69 -2.12", "imaginary_wavenumber_cm⁻¹": 1323}, "end": {"hydrogen_is": "a hydroxyl", "hydrogen": [{"nearest_O_Å": 0.969, "next_O_Å": 2.4, "between_those_O_Å": 3.05, "nearest_O's_metals": "Mg at 2.13 Å (4 O), In at 2.18 Å (6 O), Mg at 2.37 Å (6 O)", "Bader_charge_e": 0.52}], "trapped_electrons": {"of_the_highest_filled_level": "In with 3 O has 27% (and gains 0.86 e), In with 5 O has 8% (and gains 0.21 e)", "closest_of_those_metals": "In–In at 2.92 Å, against 3.74 in the perfect film"}}, "end_over_the_start_eV": {"r²SCAN": 0.34, "HSE06": 0.23, "DD-PBE0": 0.24, "HISS": 0.41, "HSE06, relaxed": 0.21}, "barrier_eV": {"r²SCAN": 1.62, "HSE06": 1.63, "DD-PBE0": 1.65, "HISS": 1.86, "HSE06, relaxed": 1.6}, "barrier's_range_across_methods": {"eV": 0.26, "percent_of_their_mean": 16}, "zero-point_change_eV": -0.06, "rates": {"100 °C": {"prefactor_THz": 1000.0, "log10_of_the_rate_per_second": {"r²SCAN": -6.8, "HSE06": -7.0, "DD-PBE0": -7.3, "HISS": -10.1, "HSE06, relaxed": -6.6}, "range_in_decades": 3.6, "H's_rate_over_D's": 4.1}, "250 °C": {"prefactor_THz": 330.0, "log10_of_the_rate_per_second": {"r²SCAN": -1.0, "HSE06": -1.1, "DD-PBE0": -1.4, "HISS": -3.4, "HSE06, relaxed": -0.9}, "range_in_decades": 2.5, "H's_rate_over_D's": 2.2}, "400 °C": {"prefactor_THz": 230.0, "log10_of_the_rate_per_second": {"r²SCAN": 2.3, "HSE06": 2.2, "DD-PBE0": 2.0, "HISS": 0.4, "HSE06, relaxed": 2.4}, "range_in_decades": 2.0, "H's_rate_over_D's": 1.8}}}], "notes": ["1 of the lowest hops didn't hold at the full cutoff."]}], "note_on_the_runs": "A run of rough relaxations has up to four, with the time of all and the steps of the longest.", "run_times": ["rough r²SCAN relaxations of a search, in our DFT code, 9 runs (145 atoms): 368 to 1,592 s each on 4 vCPUs (AMD EPYC, Intel Xeon).", "rough r²SCAN bands, with their saddles and descents, in our DFT code, 26 runs (145 atoms): 203 to 2,647 s each on 4 vCPUs (AMD EPYC, Intel Xeon).", "r²SCAN saddle search and single point, in our DFT code, 4 runs (145 atoms): 241 to 345 s each on 8 vCPUs (AMD EPYC, Intel Xeon).", "single points in HSE06, DD-PBE0, HISS, with the search for lower states, in our DFT code, 6 runs (145 atoms): 38 to 92 s each on one H100.", "HSE06 saddle search and single point, in our DFT code, 3 runs (145 atoms): 27 to 35 s each on one H100.", "r²SCAN relaxation and single point, in our DFT code, 3 runs (145 atoms): 196 to 246 s each on 8 vCPUs (AMD EPYC, Intel Xeon).", "HSE06 relaxation and single point, in our DFT code, 3 runs (145 atoms): 21 to 37 s each on one H100.", "the whole cell's rough r²SCAN force constants, by finite differences, in our DFT code, 4 runs (145 atoms): 135 to 146 s each on one H100."]}